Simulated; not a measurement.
{"film": "amorphous In–Zn oxide (In:Zn = 2:1)", "defect": "an added H₂ molecule", "series": "H₂ molecules in amorphous In–Zn oxide (In:Zn = 2:1), from site to site", "method": "Plane-wave PAW DFT in our DFT code, at the one k-point (¼, ¼, ¼) and at the film's own fixed lattice. r²SCAN found the structures, with the middle of a smooth cutoff at 330 eV in the searches and then at 540 eV. HSE06, DD-PBE0 and HISS are single points at those structures, at 510 eV. DD-PBE0 has 1/ε∞ = 0.246 of exact exchange, by the film's calculated ε∞, and HISS is a double range-separated hybrid. An even number of electrons was relaxed without spin, and then tested for a lower magnetic state in r²SCAN, but in the hybrids only at saddles with a narrow gap. \"HSE06, relaxed\" is no single point, but has each structure converged again in HSE06. At each charge DFT relaxed starting structures about the site, and for a full shell that stayed there a learned potential proposed more. The lowest form at the site was taken, which needn't be the lowest in the cell. Where hops were searched, it then settled, step by step, into any lower minimum that it reaches with its electrons kept, either over less than 0.2 eV or, if that minimum is no hop away, by a way no higher than its lowest hop. Values are for the settled form unless they say otherwise. Only intact H₂ was searched, and a split pair may lie lower. Its turning is treated as a harmonic vibration, which is crude in a wide void. A hop moves an O or H by over 1.5 Å to another site, or changes what an H is bonded to. It keeps any trapped electrons at every minimum and saddle on its way, and in r²SCAN has a barrier back of at least 0.15 eV. Its barrier is r²SCAN's highest saddle over the start, with no zero-point energy or correction for images. Where it has several, those within 0.1 eV of that one were tested too, and some lower ones, as where its prefactor is large. Its rate adds the waiting time over any of them that lengthens the wait by a quarter or more in some method. An untested one may still be the slowest. A rate is along that one way, and counts no time in any minimum but the start. A hop's end may fall further. A single hop may be undone, so these aren't the activation energies of diffusion. Climbing-image nudged elastic bands (NEBs) ran towards the likeliest neighbouring minima. A saddle was sought at each hump, and any that converged was relaxed down both sides, until saddles, or NEBs with no hump, joined the two ends, or a few rounds had run. The lowest hops found are given, with each sort of end in turn. Rates are from harmonic transition-state theory with quantum modes and no thermal expansion, times Skodje and Truhlar's tunnelling factor for a parabolic barrier. A prefactor is one saddle's rate divided by exp(−barrier/kT), so it includes the zero-point energy, which the barrier leaves out. Every method's rate has r²SCAN's prefactor, in which any other mode within 15 cm⁻¹ of zero counts as 15. The modes are the whole cell's, at the lower cutoff. Structures and charges are r²SCAN's. In, Ga and Zn count as bonded to O within 2.65, 2.35 and 2.5 Å, and to H within 2.45, 2.2 and 2.25. A bond to O is broken or made if it passes that by 0.15 Å on both sides. Coordinates are in Å from the O, the vacant site, the H or the middle of two H.", "film's_making": "The film is modelled by 8 cubic, periodic and stoichiometric cells of 168 atoms, with no surface and no hydrogen of their own. A learned potential cooled each from a melt, at 30 K/ps from 1,900 to 700 K, at no pressure. Most compositions were cooled more slowly, but those like this one then tend to crystallise. r²SCAN relaxed the cells to zero pressure, though a cube keeps a shear stress of about 1 GPa, and aged them: it put a vacancy (neutral, and +2) or a proton at each O, or a hydride beside each metal atom, relaxed, undid that and relaxed again, and kept any form that was over 0.04 eV lower with no O–O or metal–metal bond. A wider search can still find lower ones. A sputtered or ALD film isn't made so, and its structure may differ.", "known_errors": "At 34 sites r²SCAN's search was repeated with twice the effort and another seed. Of their 50 lowest barriers, 37 stayed within 0.05 eV. The rest moved by a median of 24%, and three several-fold, mostly as the defect began in another form. At the full cutoff and with opposite finite differences, 12 hops' r²SCAN prefactors moved by 0.08 of a decade (root mean square; 20%), but the harmonic approximation itself wasn't tested. Converged again in cells eight times as large, in r²SCAN at the lower cutoff, 61 barriers moved by 0.10 eV (root mean square; 12% of their mean), and most where the defect rearranges the film widely. Nine more had saddles whose filled level lay over r²SCAN's conduction edge or within 0.3 eV of it, and at least four of those ionised. Even with their electrons kept at the defect, the nine fell by 25% on average (17% in HSE06 at those structures), and two by over 75%. At the same structures, 31 r²SCAN barriers differed in VASP by 0.05 eV (root mean square; 6%). Against the RPA at the same structures, 36 barriers of defects with H were on average 12% lower in r²SCAN, and 7 to 8% in HSE06 and DD-PBE0, while HISS's scattered by 12%. For 24 of bare vacancies, the root mean square difference was 5% in HSE06 and DD-PBE0, 10% in r²SCAN and 14% in HISS.", "lab_check": "We found no measured barrier or rate that is known to be this defect's, so these values are unchecked. Models of films' anneals and transistors' drift that were built on like calculations have missed their tests against measurements.", "cell": {"atoms": "In48 Zn24 O96", "side_Å": 13.05, "film's_density_g/cm³": 6.48}, "site": "cell 1, site 114, an O that was chosen beside its cell's widest void", "charges": [{"charge": "0", "start": {"hydrogen_is": "one H on metal and a hydroxyl", "hydrogen": [{"nearest_O_Å": 0.975, "next_O_Å": 2.6, "between_those_O_Å": 2.89, "nearest_O's_metals": "In at 2.22 Å (5 O), In at 2.30 Å (5 O), In at 2.44 Å (6 O)", "other_H_Å": 1.701, "Bader_charge_e": 0.57}, {"nearest_O_Å": 2.583, "its_metals": "Zn at 1.70 Å (3 O), In at 2.15 Å (5 O)", "other_H_Å": 1.701, "Bader_charge_e": -0.47}]}, "search": "66 relaxations at neighbouring places, 46 NEBs and 49 saddles", "ionising": "It can give electrons to the conduction band, as it becomes two hydroxyls. In r²SCAN the lowest such way found has its top 1.39 eV over the start. That is only an upper bound, and has no rate, since the band lies well over its true edge at this k-point.", "hops": [{"hop": "from one H on metal and a hydroxyl to H₂", "saddles_on_the_way": 1, "H_moves_Å": [1.48, 0.73], "film's_change": {"furthest_move": "Zn by 0.77 Å", "move_over_0.5_Å": "1 Zn", "bonds_made": "2 Zn–O"}, "saddle": {"its_unstable_mode_moves_most": "H", "hydrogen": [{"nearest_O_Å": 1.429, "next_O_Å": 2.68, "between_those_O_Å": 2.92, "nearest_O's_metals": "In at 2.16 Å (5 O), In at 2.18 Å (5 O), In at 2.31 Å (6 O)", "other_H_Å": 0.875, "Bader_charge_e": 0.32}, {"nearest_O_Å": 2.294, "its_metals": "In at 2.09 Å (5 O)", "other_H_Å": 0.875, "Bader_charge_e": -0.35}], "atoms_within_3.5_Å_of_the_moving_H_xyz": "H 0.00 0.00 0.00; H -0.83 0.27 0.09; O 1.41 -0.19 -0.06; In -2.26 -1.23 -0.16; In 1.74 1.95 0.22; O 0.23 0.69 -2.58; O -1.49 -1.74 1.86; O -0.99 -2.45 -1.41; In 2.28 -0.81 1.82; Zn -1.54 1.52 -2.13; Zn -0.50 -1.08 -2.82; O -2.37 -0.20 -2.14; In 2.42 -0.11 -2.14; O 2.08 1.22 2.25; O 0.32 3.09 1.19", "imaginary_wavenumber_cm⁻¹": 470}, "end": {"hydrogen_is": "H₂", "hydrogen": [{"nearest_O_Å": 2.298, "other_H_Å": 0.755, "Bader_charge_e": 0.0}, {"nearest_O_Å": 2.595, "other_H_Å": 0.755, "Bader_charge_e": -0.02}]}, "end_over_the_start_eV": {"r²SCAN": 0.44, "HSE06": 0.52, "DD-PBE0": 0.52, "HISS": 0.52, "HSE06, relaxed": 0.52}, "barrier_eV": {"r²SCAN": 0.6, "HSE06": 0.69, "DD-PBE0": 0.69, "HISS": 0.74, "HSE06, relaxed": 0.69}, "barrier's_range_across_methods": {"eV": 0.13, "percent_of_their_mean": 20}, "zero-point_change_eV": -0.09, "rates": {"100 °C": {"prefactor_THz": 120.0, "log10_of_the_rate_per_second": {"r²SCAN": 5.9, "HSE06": 4.8, "DD-PBE0": 4.7, "HISS": 4.1, "HSE06, relaxed": 4.7}, "range_in_decades": 1.8, "H's_rate_over_D's": 2.5}, "250 °C": {"prefactor_THz": 61.0, "log10_of_the_rate_per_second": {"r²SCAN": 8.0, "HSE06": 7.1, "DD-PBE0": 7.1, "HISS": 6.7, "HSE06, relaxed": 7.1}, "range_in_decades": 1.3, "H's_rate_over_D's": 2.0}, "400 °C": {"prefactor_THz": 42.0, "log10_of_the_rate_per_second": {"r²SCAN": 9.1, "HSE06": 8.5, "DD-PBE0": 8.4, "HISS": 8.1, "HSE06, relaxed": 8.4}, "range_in_decades": 1.0, "H's_rate_over_D's": 1.8}}}, {"hop": "the proton moves to another O", "saddles_on_the_way": 1, "places_move,_whichever_atoms_take_them,_by_Å": {"the hydroxyl's O": 3.26, "the proton": 1.78, "the hydride": 0.14}, "film's_change": {"furthest_move": "O by 0.48 Å", "bonds_broken": "1 In–O"}, "saddle": {"its_unstable_mode_moves_most": "H", "hydrogen": [{"nearest_O_Å": 1.19, "next_O_Å": 1.3, "between_those_O_Å": 2.49, "nearest_O's_metals": "Zn at 1.98 Å (4 O), In at 2.23 Å (5 O), In at 2.57 Å (5 O)", "other_H_Å": 2.238, "Bader_charge_e": 0.6}, {"nearest_O_Å": 2.559, "its_metals": "Zn at 1.62 Å (3 O), In at 2.27 Å (5 O)", "other_H_Å": 2.238, "Bader_charge_e": -0.42}], "atoms_within_3.5_Å_of_the_moving_H_xyz": "H 0.00 0.00 0.00; O -0.90 -0.53 0.57; O 1.07 0.42 -0.62; H -1.14 1.68 -0.96; Zn -0.10 -2.22 1.22; In 2.36 -0.04 0.96; In -2.24 -0.29 -1.19; O -0.99 -1.59 -2.41; In 1.60 2.56 -0.68; O 1.80 -1.90 1.91; O 2.17 2.02 1.34; Zn 0.88 -2.25 -2.24; O 0.01 1.21 3.09; In -1.85 0.35 2.79", "imaginary_wavenumber_cm⁻¹": 990}, "end": {"hydrogen_is": "one H on metal and a hydroxyl", "hydrogen": [{"nearest_O_Å": 0.975, "next_O_Å": 2.4, "between_those_O_Å": 3.31, "nearest_O's_metals": "Zn at 2.04 Å (4 O), In at 2.35 Å (5 O), In at 2.54 Å (5 O)", "other_H_Å": 2.143, "Bader_charge_e": 0.57}, {"nearest_O_Å": 2.673, "its_metals": "Zn at 1.66 Å (3 O), In at 2.13 Å (5 O)", "other_H_Å": 2.143, "Bader_charge_e": -0.44}]}, "end_over_the_start_eV": {"r²SCAN": 0.59, "HSE06": 0.57, "DD-PBE0": 0.57, "HISS": 0.57, "HSE06, relaxed": 0.56}, "barrier_eV": {"r²SCAN": 0.91, "HSE06": 0.9, "DD-PBE0": 0.9, "HISS": 0.99, "HSE06, relaxed": 0.9}, "barrier's_range_across_methods": {"eV": 0.1, "percent_of_their_mean": 10}, "zero-point_change_eV": -0.13, "rates": {"100 °C": {"prefactor_THz": 2400.0, "log10_of_the_rate_per_second": {"r²SCAN": 3.1, "HSE06": 3.3, "DD-PBE0": 3.2, "HISS": 2.0, "HSE06, relaxed": 3.2}, "range_in_decades": 1.3, "H's_rate_over_D's": 4.7}, "250 °C": {"prefactor_THz": 690.0, "log10_of_the_rate_per_second": {"r²SCAN": 6.1, "HSE06": 6.2, "DD-PBE0": 6.2, "HISS": 5.3, "HSE06, relaxed": 6.2}, "range_in_decades": 0.9, "H's_rate_over_D's": 3.0}, "400 °C": {"prefactor_THz": 370.0, "log10_of_the_rate_per_second": {"r²SCAN": 7.8, "HSE06": 7.9, "DD-PBE0": 7.8, "HISS": 7.1, "HSE06, relaxed": 7.8}, "range_in_decades": 0.7, "H's_rate_over_D's": 2.4}}}, {"hop": "the proton moves to another O", "saddles_on_the_way": 2, "at_the_highest": "a rearrangement on the way", "places_move,_whichever_atoms_take_them,_by_Å": {"the hydroxyl's O": 3.32, "the proton": 3.41, "the hydride": 0.17}, "film's_change": {"furthest_move": "Zn by 1.00 Å", "move_over_0.5_Å": "1 Zn", "bonds_broken": "1 Zn–O", "bonds_made": "1 Zn–O"}, "saddle": {"its_unstable_mode_moves_most": "H", "hydrogen": [{"nearest_O_Å": 0.983, "next_O_Å": 1.93, "between_those_O_Å": 2.72, "nearest_O's_metals": "In at 2.16 Å (6 O), Zn at 2.20 Å (5 O), Zn at 2.39 Å (5 O)", "other_H_Å": 3.675, "Bader_charge_e": 0.55}, {"nearest_O_Å": 2.65, "its_metals": "Zn at 1.66 Å (3 O), In at 2.11 Å (5 O)", "other_H_Å": 3.675, "Bader_charge_e": -0.43}], "atoms_within_3.5_Å_of_the_moving_H_xyz": "H 0.00 0.00 0.00; O 0.52 -0.36 -0.76; O 0.17 1.52 1.19; Zn -0.81 -1.88 0.52; In 1.09 1.72 -0.86; Zn 2.27 -0.91 0.46; Zn -2.02 0.59 -1.36; O -2.38 -0.81 0.07; O 0.95 -2.33 1.11; O -1.14 2.29 -1.22; O 3.04 0.80 -0.62; O 2.52 0.23 2.07; In 0.85 0.86 3.09; O -1.61 -0.58 -2.87; O -1.27 -3.08 -1.02", "imaginary_wavenumber_cm⁻¹": 148}, "end": {"hydrogen_is": "one H on metal and a hydroxyl", "hydrogen": [{"nearest_O_Å": 0.968, "next_O_Å": 2.28, "between_those_O_Å": 3.14, "nearest_O's_metals": "In at 2.19 Å (6 O), In at 2.24 Å (5 O), Zn at 2.38 Å (5 O)", "other_H_Å": 4.842, "Bader_charge_e": 0.56}, {"nearest_O_Å": 2.664, "its_metals": "Zn at 1.66 Å (3 O), In at 2.10 Å (5 O)", "other_H_Å": 4.842, "Bader_charge_e": -0.43}]}, "end_over_the_start_eV": {"r²SCAN": 0.7, "HSE06": 0.77, "DD-PBE0": 0.77, "HISS": 0.85, "HSE06, relaxed": 0.77}, "barrier_eV": {"r²SCAN": 1.29, "HSE06": 1.31, "DD-PBE0": 1.31, "HISS": 1.36, "HSE06, relaxed": 1.31}, "barrier's_range_across_methods": {"eV": 0.08, "percent_of_their_mean": 6}, "zero-point_change_eV": 0.0, "rates": {"100 °C": {"prefactor_THz": 3.7, "log10_of_the_rate_per_second": {"r²SCAN": -4.8, "HSE06": -5.1, "DD-PBE0": -5.1, "HISS": -5.9, "HSE06, relaxed": -5.2}, "range_in_decades": 1.0, "H's_rate_over_D's": 1.0}, "250 °C": {"prefactor_THz": 4.0, "log10_of_the_rate_per_second": {"r²SCAN": 0.2, "HSE06": 0.0, "DD-PBE0": 0.0, "HISS": -0.5, "HSE06, relaxed": -0.1}, "range_in_decades": 0.7, "H's_rate_over_D's": 1.0}, "400 °C": {"prefactor_THz": 4.1, "log10_of_the_rate_per_second": {"r²SCAN": 3.0, "HSE06": 2.8, "DD-PBE0": 2.8, "HISS": 2.4, "HSE06, relaxed": 2.8}, "range_in_decades": 0.6, "H's_rate_over_D's": 1.0}}}]}], "note_on_the_runs": "A run of rough relaxations has up to four, with the time of all and the steps of the longest.", "run_times": ["rough r²SCAN relaxations of a search, in our DFT code, 9 runs (170 atoms): 119 to 677 s each on 4 vCPUs (AMD EPYC).", "rough r²SCAN bands, with their saddles and descents, in our DFT code, 46 runs (170 atoms): 71 to 2,839 s each on 8 vCPUs (AMD EPYC, Intel Xeon).", "rough r²SCAN relaxations of a search, in our DFT code, 9 runs (170 atoms): 139 to 331 s each on 8 vCPUs (AMD EPYC).", "r²SCAN saddle search and single point, in our DFT code, 4 runs (170 atoms): 265 to 338 s each on 8 vCPUs (AMD EPYC).", "single points in HSE06, DD-PBE0, HISS, with the search for lower states, in our DFT code, 3 runs (170 atoms): 44 to 61 s each on one H100.", "HSE06 saddle search and single point, in our DFT code, 3 runs (170 atoms): 30 to 33 s each on one H200.", "r²SCAN relaxation and single point, in our DFT code, 3 runs (170 atoms): 226 to 305 s each on 8 vCPUs (AMD EPYC).", "HSE06 relaxation and single point, in our DFT code, 3 runs (170 atoms): 26 to 31 s each on one H200.", "the whole cell's rough r²SCAN force constants, by finite differences, in our DFT code, 4 runs (170 atoms): 173 to 179 s each on one H200.", "single points in HSE06, DD-PBE0, HISS, with the search for lower states, in our DFT code, 3 runs (170 atoms): 38 to 54 s each on one H200."]}